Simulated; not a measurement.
{"series": "Reactions of Ti(N(CH3)2)2Cl2 in the gas: abstraction at C–H", "what_changes": "the other molecule", "about": "These values are gathered from the members' own records, and the series may have further members that aren't given here. A pair of members is compared in the methods that have both. The methods disagree on it if two put it in opposite orders, each by more than any stated margin, and it's otherwise too close to tell if one is within that margin. Signs are counted likewise. A percentage is null where the mean size is within the margin. Agreement between methods doesn't show that they're right.", "quantities": [{"quantity": "the reaction's enthalpy at 298 K, in kJ/mol", "methods_and_checks": ["Single points in def2-TZVPD in PySCF, on ωB97X-D3(BJ) structures (or in a few cases ωB97X-V's) that the learned potential OrbMol-v2 proposed, with harmonic thermal terms. Each is one reaction of free molecules in the gas, which was listed by rule, and the pair may react faster in another way. Against measurements on small molecules, ωB97M-V missed three of our five marks. Its reaction enthalpies are off by 7 kJ/mol on average (8%) in 27 cases with no transition metal, which passed, and by 20 (24%) in 14 with one, which missed. Its 16 rates of abstraction are off threefold on average, which passed. Its 12 other rates are off twentyfold, and their changes between like cases by 106%, which missed. The worst are its only two of transition metals: Ti(NMe2)4 with NH3 is ten million times too slow, for no known reason, and Fe(CO)4 with H2, which changes spin, 20,000 times too fast. Its 20 activation energies are off by 7 kJ/mol (42%), which missed. In that order CCSD(T), which lacks that Ti case, is off by 6%, 16%, elevenfold, eightfold and 21%. Four more cases have no calculated rate. Nearly all the rates are of silanes and germanes, and none is of Mo, W, Ru, Rh or Ir, nor of an exchange between centres, a silylation, an addition to an oxo or a transfer of O."], "members": [{"member": "Ti(N(CH3)2)2Cl2 + CH3 → Ti(CH3NCH2)(N(CH3)2)Cl2 + CH4", "ωB97M-V": -132.7, "PW6B95-D3(BJ)": -122.6, "PBE0-D3(BJ)": -102.0, "r²SCAN-D4": -66.8}, {"member": "Ti(N(CH3)2)2Cl2 + Cl → Ti(CH3NCH2)(N(CH3)2)Cl2 + HCl", "ωB97M-V": -125.2, "PW6B95-D3(BJ)": -112.1, "PBE0-D3(BJ)": -98.6, "r²SCAN-D4": -75.0}, {"member": "Ti(N(CH3)2)2Cl2 + H → Ti(CH3NCH2)(N(CH3)2)Cl2 + H2", "ωB97M-V": -125.1, "PW6B95-D3(BJ)": -114.3, "PBE0-D3(BJ)": -90.9, "r²SCAN-D4": -75.6}, {"member": "Ti(N(CH3)2)2Cl2 + NH2 → Ti(CH3NCH2)(N(CH3)2)Cl2 + NH3", "note": "Its own record has doubts.", "ωB97M-V": -141.0, "PW6B95-D3(BJ)": -127.6, "PBE0-D3(BJ)": -110.5, "r²SCAN-D4": -77.0}, {"member": "Ti(N(CH3)2)2Cl2 + O → Ti(CH3NCH2)(N(CH3)2)Cl2 + OH (O as a triplet)", "note": "Its own record has doubts.", "ωB97M-V": -123.7, "PW6B95-D3(BJ)": -109.3, "PBE0-D3(BJ)": -98.5, "r²SCAN-D4": -81.8}, {"member": "Ti(N(CH3)2)2Cl2 + OH → Ti(CH3NCH2)(N(CH3)2)Cl2 + H2O", "note": "Its own record has doubts.", "ωB97M-V": -183.6, "PW6B95-D3(BJ)": -169.7, "PBE0-D3(BJ)": -153.8, "r²SCAN-D4": -125.2}], "agreement": {"margin": 4.0, "all methods": {"on_each_member's_sign": {"agree": 6, "disagree": 0}, "on_each_pair's_order": {"agree": 6, "disagree": 5, "too_close_to_tell": 4}}, "PW6B95-D3(BJ) against ωB97M-V": {"on_each_member's_sign": {"agree": 6, "disagree": 0}, "on_each_pair's_order": {"agree": 12, "disagree": 0, "too_close_to_tell": 3}, "mean_difference": 12.6, "mean_absolute_difference_as_percent_of_the_mean_size": 9.1, "mean_absolute_difference_in_changes_between_members_as_percent_of_their_mean_size": 8.8}, "PBE0-D3(BJ) against ωB97M-V": {"on_each_member's_sign": {"agree": 6, "disagree": 0}, "on_each_pair's_order": {"agree": 10, "disagree": 0, "too_close_to_tell": 5}, "mean_difference": 29.5, "mean_absolute_difference_as_percent_of_the_mean_size": 21.3, "mean_absolute_difference_in_changes_between_members_as_percent_of_their_mean_size": 16.4}, "r²SCAN-D4 against ωB97M-V": {"on_each_member's_sign": {"agree": 6, "disagree": 0}, "on_each_pair's_order": {"agree": 6, "disagree": 4, "too_close_to_tell": 5}, "mean_difference": 55.0, "mean_absolute_difference_as_percent_of_the_mean_size": 39.7, "mean_absolute_difference_in_changes_between_members_as_percent_of_their_mean_size": 48.4}}}, {"quantity": "the enthalpy of the fastest path's highest saddle over the free reactants at 298 K, in kJ/mol", "methods_and_checks": ["Single points in def2-TZVPD in PySCF, on ωB97X-D3(BJ) structures (or in a few cases ωB97X-V's) that the learned potential OrbMol-v2 proposed, with harmonic thermal terms. Each is one reaction of free molecules in the gas, which was listed by rule, and the pair may react faster in another way. Against measurements on small molecules, ωB97M-V missed three of our five marks. Its reaction enthalpies are off by 7 kJ/mol on average (8%) in 27 cases with no transition metal, which passed, and by 20 (24%) in 14 with one, which missed. Its 16 rates of abstraction are off threefold on average, which passed. Its 12 other rates are off twentyfold, and their changes between like cases by 106%, which missed. The worst are its only two of transition metals: Ti(NMe2)4 with NH3 is ten million times too slow, for no known reason, and Fe(CO)4 with H2, which changes spin, 20,000 times too fast. Its 20 activation energies are off by 7 kJ/mol (42%), which missed. In that order CCSD(T), which lacks that Ti case, is off by 6%, 16%, elevenfold, eightfold and 21%. Four more cases have no calculated rate. Nearly all the rates are of silanes and germanes, and none is of Mo, W, Ru, Rh or Ir, nor of an exchange between centres, a silylation, an addition to an oxo or a transfer of O."], "members": [{"member": "Ti(N(CH3)2)2Cl2 + CH3 → Ti(CH3NCH2)(N(CH3)2)Cl2 + CH4", "ωB97M-V": 34.0, "PW6B95-D3(BJ)": 19.9, "PBE0-D3(BJ)": 15.8, "r²SCAN-D4": 13.7}, {"member": "Ti(N(CH3)2)2Cl2 + H → Ti(CH3NCH2)(N(CH3)2)Cl2 + H2", "ωB97M-V": 17.7, "PW6B95-D3(BJ)": 5.8, "PBE0-D3(BJ)": 1.6, "r²SCAN-D4": -16.2}, {"member": "Ti(N(CH3)2)2Cl2 + NH2 → Ti(CH3NCH2)(N(CH3)2)Cl2 + NH3", "note": "Its own record has doubts.", "ωB97M-V": -14.5, "PW6B95-D3(BJ)": -21.7, "PBE0-D3(BJ)": -26.1, "r²SCAN-D4": -32.3}, {"member": "Ti(N(CH3)2)2Cl2 + O → Ti(CH3NCH2)(N(CH3)2)Cl2 + OH (O as a triplet)", "note": "Its own record has doubts.", "ωB97M-V": -195.6, "PW6B95-D3(BJ)": -200.6, "PBE0-D3(BJ)": -205.9, "r²SCAN-D4": -243.7}, {"member": "Ti(N(CH3)2)2Cl2 + OH → Ti(CH3NCH2)(N(CH3)2)Cl2 + H2O", "note": "Its own record has doubts.", "ωB97M-V": -103.3, "PW6B95-D3(BJ)": -107.7, "PBE0-D3(BJ)": -109.3, "r²SCAN-D4": -124.9}], "agreement": {"margin": 4.0, "all methods": {"on_each_member's_sign": {"agree": 4, "disagree": 1}, "on_each_pair's_order": {"agree": 10, "disagree": 0}}, "PW6B95-D3(BJ) against ωB97M-V": {"on_each_member's_sign": {"agree": 5, "disagree": 0}, "on_each_pair's_order": {"agree": 10, "disagree": 0}, "mean_difference": -8.52, "mean_absolute_difference_as_percent_of_the_mean_size": 11.7, "mean_absolute_difference_in_changes_between_members_as_percent_of_their_mean_size": 4.5}, "PBE0-D3(BJ) against ωB97M-V": {"on_each_member's_sign": {"agree": 4, "disagree": 0, "too_close_to_tell": 1}, "on_each_pair's_order": {"agree": 10, "disagree": 0}, "mean_difference": -12.4, "mean_absolute_difference_as_percent_of_the_mean_size": 17.0, "mean_absolute_difference_in_changes_between_members_as_percent_of_their_mean_size": 5.2}, "r²SCAN-D4 against ωB97M-V": {"on_each_member's_sign": {"agree": 4, "disagree": 1}, "on_each_pair's_order": {"agree": 10, "disagree": 0}, "mean_difference": -28.3, "mean_absolute_difference_as_percent_of_the_mean_size": 38.8, "mean_absolute_difference_in_changes_between_members_as_percent_of_their_mean_size": 12.8}}}]}